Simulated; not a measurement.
{"material": "P6₃/mmc BN(0001) on F-43m AlP(110)", "family": "junctions of semiconductors and insulators", "design": {"substrate": "AlP", "film": "BN", "fit": 1}, "method": "One abrupt interface between two stoichiometric slabs in vacuum, at 0 K, with the film strained to the substrate. Indices are on the axes of each space group's standard setting. Each crystal was relaxed beforehand in r²SCAN+rVV10 in VASP. The learned potential PET-MAD ranked its faces and endings, and with D3 chose the arrangement, and but for magnetic metals and some other magnets set the film's thinning and inner displacements and each slab's far face, which DFT holds as they are. r²SCAN+rVV10 in our DFT code (PAW, 480 eV, dipole correction) relaxed up to 6 Å on each side of the interface, and the same atoms of each slab alone, for up to three pairs of endings. The values are those of the pair with the highest work of separation less the cost of its two cuts, which is the potential's less what the bare slabs gain in DFT. Band edges are those of the unstrained bulk crystals in HSE06, plus any spin–orbit shift from r²SCAN in VASP, lined up by the atoms' potentials in each slab's middle, and followed to the interface along any field there.", "check_against_measurements": {"summary": "The valence offsets were compared with published measurements on 103 pairs, whatever face was measured, and the conduction offsets on 40, many of them derived from measured gaps. They were 0.91 and 0.93 eV off (root mean square). Half of the valence offsets were within 0.38 eV, but 19 missed by over 1 eV, and the worst by 3.9 eV. Sorted afterwards, those with a face that is said to be made neutral by a partly filled plane, or with a warning of a field, did no better than predicting no change, and those with a gap of over 6 eV were about 1.2 eV off. The work and the dipole are unchecked. About a fifth of the library was added after this comparison: most of its magnets, ordered alloys and semimetals, every crystal of over 24 atoms, and those with Pr, Nd or a noble gas.", "properties": {"valence offset": {"bar": "missed, with a mean error in a change of 0.92 eV, against a bar of 0.35 and 1.76 for predicting no change", "least_change_taken_as_resolved": "0.95 eV"}, "conduction offset": {"bar": "missed, with a mean error in a change of 0.70 eV, against a bar of 0.35 and 1.42 for predicting no change", "least_change_taken_as_resolved": "0.95 eV"}}}, "known_limit": "Our DFT code often warns that a k-mesh, which is shifted off Γ, lacks the crystal's symmetry. For 107 bulk crystals with that warning, the HSE06 gaps were within 0.1 eV of VASP's. Its effect on the slabs is untested.", "warnings": ["Nothing tests how far the two crystals would react in time, or whether this interface could be grown. Other faces, endings or oxygen contents can give very different values."], "substrate": {"formula": "AlP", "space_group": "F-43m", "lattice_lengths_A": [5.464, 5.464, 5.464], "face": "(110)", "cells_in_the_ending": 1, "outer_planes_before_relaxing": "AlP, AlP at 1.9 Å", "on_the_relaxed_bare_face": "each element's outermost atom lies at a depth of 0.0 Å for P and 0.6 Å for Al", "hse06_gap_eV": 2.27, "r2scan_rvv10_gap_without_spin_orbit_coupling_eV": 1.86, "spin_orbit_coupling_included": false, "bare_ionisation_energy_eV": 6.29, "bare_electron_affinity_eV": 4.02}, "film": {"formula": "BN", "space_group": "P6_3/mmc", "lattice_lengths_A": [2.502, 2.502, 6.471], "face": "(0001)", "cells_in_the_ending": 1, "outer_planes_before_relaxing": "BN, BN at 3.2 Å", "on_the_relaxed_bare_face": "each element's outermost atom lies at a depth of 0.0 Å for N and 0.0 Å for B", "note": "The lattice lengths are the unstrained crystal's, and the bare levels the strained film's.", "hse06_gap_eV": 5.52, "r2scan_rvv10_gap_without_spin_orbit_coupling_eV": 4.72, "spin_orbit_coupling_included": false, "bare_ionisation_energy_eV": 6.88, "bare_electron_affinity_eV": 1.36}, "fit": "15 cells of BN(0001) on 4 of AlP(110), with [11-20] along [1-10], in 84.4 Å² and 260 atoms; the film is strained by +2.9% and +0.9% in the plane and +0.5% along its normal", "values": {"valence_offset_eV": -0.84, "conduction_offset_eV": 2.41, "work_of_separation_J_per_m2": 0.26, "shortest_distance_across_A": 3.4, "interface_dipole_eV": -0.25, "alignment": "straddling (type I), with the lower conduction edge in AlP and the higher valence edge in AlP"}, "standard_errors": {}, "definitions": {"valence_offset_eV": "The film's valence edge less the substrate's.", "conduction_offset_eV": "The film's conduction edge less the substrate's.", "work_of_separation_J_per_m2": "The energy to part the interface into two relaxed slabs, with the film still strained.", "shortest_distance_across_A": "The shortest distance between an atom of the substrate and one of the film.", "interface_dipole_eV": "How far joining raises the film's levels against the substrate's, from where a common vacuum level puts them."}, "search": ["the learned potential PET-MAD, with D3's dispersion, relaxed 32 placings, and has a work of separation of 0.20 J/m² for this one", "AlP ends, before relaxing and in one cell of its face, in AlP, AlP at 1.9 Å", "BN ends, before relaxing and in one cell of its face, in BN, BN at 3.2 Å"], "other_endings": [], "bonding": "shortest distance across 3.40 Å (B–P, the film's atom first); contacts within 1.17 times their covalent radii and 0.7 Å of both atoms' shortest: none", "structure": {"cell_A": [[-7.727, 0.0, 0.0], [-3.863, -10.927, 0.0], [0.0, 0.0, 51.2]], "symbols": "Al P Al P Al P Al P Al P Al P Al P Al P Al P Al P Al P Al P Al P Al P Al P Al P Al P Al P Al P Al P Al P Al P Al P Al P Al P Al P Al P Al P Al P Al P Al P Al P Al P Al P Al P Al P Al P Al P Al P Al P B N B N B N B N B N B N B N B N B N B N B N B N B N B N B N B N B N B N B N B N B N B N B N B N B N B N B N B N B N B N B N B N B N B N B N B N B N B N B N B N B N B N B N B N B N B N B N B N B N B N B N B N B N B N B N B N B N B N B N B N B N B N B N B N B N B N B N B N B N B N B N B N B N B N B N B N B N B N B N B N B N B N B N B N B N B N B N B N B N B N", "substrate_atoms": 80, "positions_from_the_learned_potential_A": [[-5.8, -3.14, 7.27], [-7.73, -4.24, 6.66], [-7.73, -5.46, 8.69], [-5.8, -1.36, 8.78], [-5.79, -2.75, 10.72], [-7.73, -4.12, 10.68], [-7.73, -5.46, 12.63], [-5.8, -1.37, 12.63], [-5.8, -2.73, 14.56], [-7.73, -4.1, 14.56], [-7.73, -5.46, 16.49], [-5.8, -1.37, 16.49], [-5.8, -2.73, 18.42], [-7.73, -4.1, 18.42], [-7.73, -5.49, 20.32], [-5.8, -1.38, 20.36], [-5.8, -2.73, 22.33], [-7.73, -4.09, 22.24], [-7.73, -5.84, 23.76], [-5.8, -1.55, 24.37], [-1.94, -3.14, 7.27], [-3.87, -4.24, 6.66], [-3.86, -5.46, 8.69], [-1.93, -1.36, 8.78], [-1.93, -2.75, 10.72], [-3.86, -4.12, 10.68], [-3.86, -5.46, 12.63], [-1.93, -1.37, 12.63], [-1.93, -2.73, 14.56], [-3.86, -4.1, 14.56], [-3.86, -5.46, 16.49], [-1.93, -1.37, 16.49], [-1.93, -2.73, 18.42], [-3.86, -4.1, 18.42], [-3.86, -5.49, 20.32], [-1.93, -1.38, 20.36], [-1.93, -2.73, 22.33], [-3.87, -4.09, 22.24], [-3.86, -5.83, 23.78], [-1.93, -1.54, 24.37], [-5.8, -8.6, 7.27], [-7.73, -9.7, 6.66], [-7.73, -10.92, 8.69], [-5.8, -6.83, 8.78], [-5.79, -8.21, 10.72], [-7.73, -9.59, 10.68], [-3.86, 0.0, 12.63], [-5.8, -6.83, 12.63], [-5.8, -8.2, 14.56], [-7.73, -9.56, 14.56], [-3.86, 0.0, 16.49], [-5.8, -6.83, 16.49], [-5.8, -8.2, 18.42], [-7.73, -9.56, 18.42], [-3.86, -0.0, 20.33], [-5.8, -6.86, 20.37], [-5.8, -8.18, 22.37], [-7.73, -9.56, 22.29], [-3.87, -0.44, 23.76], [-5.8, -6.93, 24.38], [-9.66, -8.6, 7.27], [-3.87, -9.7, 6.66], [-3.86, -10.92, 8.69], [-9.66, -6.83, 8.78], [-9.66, -8.21, 10.72], [-3.86, -9.59, 10.68], [0.0, 0.0, 12.63], [-9.66, -6.83, 12.63], [-9.66, -8.2, 14.56], [-3.86, -9.56, 14.56], [0.0, 0.0, 16.49], [-9.66, -6.83, 16.49], [-9.66, -8.2, 18.42], [-3.86, -9.56, 18.42], [-7.73, -0.0, 20.33], [-9.66, -6.86, 20.38], [-9.66, -8.19, 22.38], [-3.87, -9.56, 22.29], [-7.73, -0.44, 23.77], [-9.66, -6.93, 24.38], [-5.15, -8.56, 44.54], [-3.87, -7.84, 44.54], [-3.87, -7.83, 41.18], [-5.16, -8.55, 41.17], [-5.17, -8.56, 37.78], [-3.88, -7.83, 37.78], [-3.88, -7.83, 34.53], [-5.16, -8.55, 34.53], [-5.16, -8.56, 31.14], [-3.88, -7.84, 31.14], [-3.85, -7.82, 27.78], [-5.14, -8.55, 27.79], [-6.44, -10.75, 44.54], [-5.15, -10.02, 44.54], [-5.16, -10.01, 41.18], [-6.45, -10.74, 41.17], [-6.45, -10.74, 37.78], [-5.17, -10.02, 37.78], [-5.16, -10.02, 34.53], [-6.45, -10.74, 34.53], [-6.45, -10.75, 31.14], [-5.17, -10.02, 31.14], [-5.15, -10.01, 27.78], [-6.43, -10.74, 27.78], [-3.87, -2.01, 44.54], [-2.58, -1.28, 44.54], [-2.58, -1.27, 41.18], [-3.87, -2.0, 41.17], [-3.88, -2.0, 37.78], [-2.59, -1.28, 37.78], [-2.59, -1.27, 34.53], [-3.88, -2.0, 34.53], [-3.88, -2.01, 31.14], [-2.59, -1.28, 31.14], [-2.57, -1.27, 27.78], [-3.86, -1.99, 27.77], [-5.15, -4.19, 44.54], [-3.87, -3.47, 44.54], [-3.87, -3.46, 41.18], [-5.16, -4.18, 41.17], [-5.17, -4.18, 37.78], [-3.88, -3.46, 37.78], [-3.88, -3.46, 34.53], [-5.16, -4.18, 34.53], [-5.17, -4.19, 31.14], [-3.88, -3.47, 31.14], [-3.86, -3.46, 27.75], [-5.15, -4.18, 27.75], [-6.44, -6.38, 44.54], [-5.15, -5.65, 44.54], [-5.16, -5.64, 41.18], [-6.45, -6.37, 41.17], [-6.45, -6.37, 37.78], [-5.17, -5.65, 37.78], [-5.16, -5.64, 34.53], [-6.45, -6.37, 34.53], [-6.45, -6.38, 31.14], [-5.17, -5.65, 31.14], [-5.15, -5.64, 27.78], [-6.44, -6.36, 27.81], [-10.31, -8.56, 44.54], [-9.02, -7.84, 44.54], [-9.02, -7.83, 41.18], [-10.31, -8.55, 41.17], [-10.32, -8.56, 37.78], [-9.03, -7.83, 37.78], [-9.03, -7.83, 34.53], [-10.31, -8.55, 34.53], [-10.31, -8.56, 31.14], [-9.03, -7.84, 31.14], [-9.01, -7.82, 27.79], [-10.29, -8.55, 27.79], [-3.87, -10.75, 44.54], [-10.31, -10.02, 44.54], [-10.31, -10.01, 41.18], [-3.87, -10.74, 41.17], [-3.88, -10.74, 37.78], [-10.32, -10.02, 37.78], [-10.32, -10.02, 34.53], [-3.88, -10.74, 34.53], [-3.88, -10.75, 31.14], [-10.31, -10.02, 31.14], [-10.29, -10.01, 27.78], [-3.86, -10.73, 27.78], [-1.29, -2.01, 44.54], [-7.73, -1.28, 44.54], [-7.73, -1.27, 41.18], [-1.3, -2.0, 41.17], [-1.3, -2.0, 37.78], [-7.74, -1.28, 37.78], [-7.74, -1.27, 34.53], [-1.3, -2.0, 34.53], [-1.3, -2.01, 31.14], [-7.74, -1.28, 31.14], [-7.72, -1.27, 27.8], [-1.28, -1.99, 27.8], [-2.58, -4.19, 44.54], [-1.29, -3.47, 44.54], [-1.29, -3.46, 41.18], [-2.58, -4.18, 41.17], [-2.59, -4.18, 37.78], [-1.3, -3.46, 37.78], [-1.3, -3.46, 34.53], [-2.59, -4.18, 34.53], [-2.59, -4.19, 31.14], [-1.3, -3.47, 31.14], [-1.28, -3.45, 27.77], [-2.57, -4.17, 27.75], [-3.87, -6.38, 44.54], [-2.58, -5.65, 44.54], [-2.58, -5.64, 41.18], [-3.87, -6.37, 41.17], [-3.88, -6.37, 37.78], [-2.59, -5.65, 37.78], [-2.59, -5.64, 34.53], [-3.88, -6.37, 34.53], [-3.88, -6.38, 31.14], [-2.59, -5.65, 31.14], [-2.57, -5.64, 27.78], [-3.86, -6.36, 27.78], [-7.73, -8.56, 44.54], [-6.44, -7.84, 44.54], [-6.45, -7.83, 41.18], [-7.73, -8.55, 41.17], [-7.74, -8.56, 37.78], [-6.45, -7.83, 37.78], [-6.45, -7.83, 34.53], [-7.74, -8.55, 34.53], [-7.74, -8.56, 31.14], [-6.45, -7.84, 31.14], [-6.43, -7.82, 27.79], [-7.72, -8.55, 27.79], [-9.02, -10.75, 44.54], [-7.73, -10.02, 44.54], [-7.73, -10.01, 41.18], [-9.02, -10.74, 41.17], [-9.03, -10.74, 37.78], [-7.74, -10.02, 37.78], [-7.74, -10.02, 34.53], [-9.03, -10.74, 34.53], [-9.03, -10.75, 31.14], [-7.74, -10.02, 31.14], [-7.72, -10.01, 27.78], [-9.01, -10.73, 27.78], [-6.44, -2.01, 44.54], [-5.15, -1.28, 44.54], [-5.16, -1.27, 41.18], [-6.45, -2.0, 41.17], [-6.45, -2.0, 37.78], [-5.17, -1.28, 37.78], [-5.16, -1.27, 34.53], [-6.45, -2.0, 34.53], [-6.45, -2.01, 31.14], [-5.17, -1.28, 31.14], [-5.15, -1.27, 27.78], [-6.43, -1.99, 27.8], [-7.73, -4.19, 44.54], [-6.44, -3.47, 44.54], [-6.45, -3.46, 41.18], [-7.73, -4.18, 41.17], [-7.74, -4.18, 37.78], [-6.45, -3.46, 37.78], [-6.45, -3.46, 34.53], [-7.74, -4.18, 34.53], [-7.74, -4.19, 31.15], [-6.46, -3.47, 31.15], [-6.44, -3.45, 27.77], [-7.72, -4.17, 27.76], [-9.02, -6.38, 44.54], [-7.73, -5.65, 44.54], [-7.73, -5.64, 41.18], [-9.02, -6.37, 41.17], [-9.03, -6.37, 37.78], [-7.74, -5.65, 37.78], [-7.74, -5.64, 34.53], [-9.03, -6.37, 34.53], [-9.03, -6.38, 31.14], [-7.74, -5.65, 31.15], [-7.72, -5.64, 27.8], [-9.01, -6.36, 27.81]], "relaxed_positions_A": [[-5.8, -3.14, 7.27], [-7.73, -4.24, 6.66], [-7.73, -5.46, 8.69], [-5.8, -1.36, 8.78], [-5.79, -2.75, 10.72], [-7.73, -4.12, 10.68], [-7.73, -5.46, 12.63], [-5.8, -1.37, 12.63], [-5.8, -2.73, 14.56], [-7.73, -4.1, 14.56], [-7.73, -5.46, 16.49], [-5.8, -1.37, 16.49], [-5.8, -2.73, 18.42], [-7.73, -4.1, 18.42], [-7.73, -5.47, 20.35], [-5.79, -1.39, 20.38], [-5.8, -2.71, 22.39], [-7.73, -4.09, 22.3], [-7.73, -5.84, 23.83], [-5.79, -1.49, 24.41], [-1.94, -3.14, 7.27], [-3.87, -4.24, 6.66], [-3.86, -5.46, 8.69], [-1.93, -1.36, 8.78], [-1.93, -2.75, 10.72], [-3.86, -4.12, 10.68], [-3.86, -5.46, 12.63], [-1.93, -1.37, 12.63], [-1.93, -2.73, 14.56], [-3.86, -4.1, 14.56], [-3.86, -5.46, 16.49], [-1.93, -1.37, 16.49], [-1.93, -2.73, 18.42], [-3.86, -4.1, 18.42], [-3.86, -5.46, 20.35], [-1.93, -1.39, 20.38], [-1.93, -2.71, 22.39], [-3.87, -4.09, 22.3], [-3.86, -5.85, 23.83], [-1.94, -1.49, 24.42], [-5.8, -8.6, 7.27], [-7.73, -9.7, 6.66], [-7.73, -10.92, 8.69], [-5.8, -6.83, 8.78], [-5.79, -8.21, 10.72], [-7.73, -9.59, 10.68], [-3.86, 0.0, 12.63], [-5.8, -6.83, 12.63], [-5.8, -8.2, 14.56], [-7.73, -9.56, 14.56], [-3.86, 0.0, 16.49], [-5.8, -6.83, 16.49], [-5.8, -8.2, 18.42], [-7.73, -9.56, 18.42], [-3.86, -0.01, 20.35], [-5.79, -6.85, 20.38], [-5.79, -8.18, 22.37], [-7.73, -9.55, 22.29], [-3.86, -0.35, 23.83], [-5.8, -6.98, 24.41], [-9.66, -8.6, 7.27], [-3.87, -9.7, 6.66], [-3.86, -10.92, 8.69], [-9.66, -6.83, 8.78], [-9.66, -8.21, 10.72], [-3.86, -9.59, 10.68], [0.0, 0.0, 12.63], [-9.66, -6.83, 12.63], [-9.66, -8.2, 14.56], [-3.86, -9.56, 14.56], [0.0, 0.0, 16.49], [-9.66, -6.83, 16.49], [-9.66, -8.2, 18.42], [-3.86, -9.56, 18.42], [-7.73, -0.01, 20.35], [-9.66, -6.85, 20.38], [-9.66, -8.17, 22.38], [-3.86, -9.55, 22.29], [-7.73, -0.36, 23.84], [-9.66, -6.98, 24.41], [-5.16, -8.54, 44.32], [-3.87, -7.81, 44.32], [-3.87, -7.8, 40.96], [-5.16, -8.53, 40.96], [-5.17, -8.53, 37.57], [-3.88, -7.81, 37.57], [-3.88, -7.8, 34.32], [-5.17, -8.53, 34.32], [-5.15, -8.57, 31.05], [-3.87, -7.85, 31.05], [-3.86, -7.81, 27.74], [-5.15, -8.53, 27.75], [-6.44, -10.72, 44.32], [-5.16, -10.0, 44.32], [-5.16, -9.99, 40.96], [-6.45, -10.71, 40.96], [-6.46, -10.72, 37.57], [-5.17, -9.99, 37.57], [-5.17, -9.99, 34.32], [-6.45, -10.71, 34.32], [-6.44, -10.76, 31.05], [-5.15, -10.04, 31.05], [-5.16, -9.99, 27.74], [-6.44, -10.72, 27.74], [-3.87, -1.98, 44.32], [-2.58, -1.26, 44.32], [-2.58, -1.25, 40.96], [-3.87, -1.97, 40.96], [-3.88, -1.97, 37.57], [-2.59, -1.25, 37.57], [-2.59, -1.25, 34.32], [-3.88, -1.97, 34.32], [-3.87, -2.02, 31.05], [-2.58, -1.29, 31.06], [-2.58, -1.26, 27.75], [-3.87, -1.98, 27.75], [-5.16, -4.17, 44.32], [-3.87, -3.44, 44.32], [-3.87, -3.43, 40.96], [-5.16, -4.16, 40.96], [-5.17, -4.16, 37.57], [-3.88, -3.44, 37.57], [-3.88, -3.43, 34.32], [-5.17, -4.16, 34.32], [-5.16, -4.2, 31.05], [-3.87, -3.48, 31.05], [-3.87, -3.44, 27.74], [-5.16, -4.16, 27.74], [-6.44, -6.35, 44.32], [-5.16, -5.63, 44.32], [-5.16, -5.62, 40.96], [-6.45, -6.34, 40.96], [-6.46, -6.35, 37.57], [-5.17, -5.62, 37.57], [-5.17, -5.62, 34.32], [-6.45, -6.34, 34.32], [-6.44, -6.39, 31.05], [-5.16, -5.66, 31.06], [-5.16, -5.62, 27.75], [-6.44, -6.35, 27.77], [-10.31, -8.54, 44.32], [-9.02, -7.81, 44.32], [-9.02, -7.8, 40.96], [-10.31, -8.53, 40.96], [-10.32, -8.53, 37.57], [-9.03, -7.81, 37.57], [-9.03, -7.8, 34.32], [-10.32, -8.53, 34.32], [-10.3, -8.57, 31.05], [-9.02, -7.85, 31.06], [-9.02, -7.81, 27.75], [-10.3, -8.53, 27.75], [-3.87, -10.72, 44.32], [-10.31, -10.0, 44.32], [-10.31, -9.99, 40.96], [-3.87, -10.71, 40.96], [-3.88, -10.72, 37.57], [-10.32, -9.99, 37.57], [-10.32, -9.99, 34.32], [-3.88, -10.71, 34.32], [-3.87, -10.76, 31.05], [-10.3, -10.04, 31.05], [-10.3, -9.99, 27.74], [-3.87, -10.72, 27.72], [-1.29, -1.98, 44.32], [-7.73, -1.26, 44.32], [-7.74, -1.25, 40.96], [-1.3, -1.97, 40.96], [-1.3, -1.97, 37.57], [-7.74, -1.25, 37.57], [-7.74, -1.25, 34.32], [-1.3, -1.97, 34.32], [-1.29, -2.02, 31.05], [-7.73, -1.29, 31.05], [-7.73, -1.26, 27.76], [-1.29, -1.98, 27.78], [-2.58, -4.17, 44.32], [-1.29, -3.44, 44.32], [-1.3, -3.43, 40.96], [-2.58, -4.16, 40.96], [-2.59, -4.16, 37.57], [-1.3, -3.44, 37.57], [-1.3, -3.43, 34.32], [-2.59, -4.16, 34.32], [-2.58, -4.2, 31.05], [-1.29, -3.48, 31.05], [-1.29, -3.44, 27.75], [-2.58, -4.16, 27.74], [-3.87, -6.35, 44.32], [-2.58, -5.63, 44.32], [-2.58, -5.62, 40.96], [-3.87, -6.34, 40.96], [-3.88, -6.35, 37.57], [-2.59, -5.62, 37.57], [-2.59, -5.62, 34.32], [-3.88, -6.34, 34.32], [-3.87, -6.39, 31.05], [-2.58, -5.66, 31.05], [-2.58, -5.62, 27.75], [-3.87, -6.35, 27.74], [-7.73, -8.54, 44.32], [-6.44, -7.81, 44.32], [-6.45, -7.8, 40.96], [-7.74, -8.53, 40.96], [-7.74, -8.53, 37.57], [-6.46, -7.81, 37.57], [-6.45, -7.8, 34.32], [-7.74, -8.53, 34.32], [-7.73, -8.57, 31.05], [-6.44, -7.85, 31.05], [-6.44, -7.81, 27.75], [-7.73, -8.53, 27.74], [-9.02, -10.72, 44.32], [-7.73, -10.0, 44.32], [-7.74, -9.99, 40.96], [-9.02, -10.71, 40.96], [-9.03, -10.72, 37.57], [-7.74, -9.99, 37.57], [-7.74, -9.99, 34.32], [-9.03, -10.71, 34.32], [-9.02, -10.76, 31.05], [-7.73, -10.04, 31.05], [-7.73, -9.99, 27.74], [-9.02, -10.72, 27.74], [-6.44, -1.98, 44.32], [-5.16, -1.26, 44.32], [-5.16, -1.25, 40.96], [-6.45, -1.97, 40.96], [-6.46, -1.97, 37.57], [-5.17, -1.25, 37.57], [-5.17, -1.25, 34.32], [-6.45, -1.97, 34.32], [-6.44, -2.02, 31.05], [-5.15, -1.29, 31.06], [-5.15, -1.25, 27.75], [-6.44, -1.98, 27.78], [-7.73, -4.17, 44.32], [-6.44, -3.44, 44.32], [-6.45, -3.43, 40.96], [-7.74, -4.16, 40.96], [-7.74, -4.16, 37.57], [-6.46, -3.44, 37.57], [-6.45, -3.43, 34.32], [-7.74, -4.16, 34.32], [-7.73, -4.2, 31.06], [-6.44, -3.48, 31.05], [-6.44, -3.44, 27.75], [-7.73, -4.16, 27.74], [-9.02, -6.35, 44.32], [-7.73, -5.63, 44.32], [-7.74, -5.62, 40.96], [-9.02, -6.34, 40.96], [-9.03, -6.35, 37.57], [-7.74, -5.62, 37.57], [-7.74, -5.62, 34.32], [-9.03, -6.34, 34.32], [-9.02, -6.39, 31.05], [-7.73, -5.66, 31.05], [-7.73, -5.63, 27.77], [-9.02, -6.35, 27.77]], "largest_force_eV_per_A": 0.076}, "run_times": ["structure search with the learned potential PET-MAD and D3 (260 atoms): 911 s on 16 vCPUs (AMD EPYC).", "r²SCAN+rVV10 potentials and edges of a bulk crystal in our DFT code, 2 runs (2 to 4 atoms): 3 to 12 s each on 16 vCPUs (AMD EPYC).", "HSE06 band edges of a bulk crystal in our DFT code, 2 runs (2 to 4 atoms): 4 s each on 16 vCPUs (AMD EPYC).", "r²SCAN+rVV10 relaxation of a slab in our DFT code, 3 runs (80 to 260 atoms): 34 to 618 s each on 16 vCPUs (AMD EPYC).", "r²SCAN+rVV10 single point of a slab in our DFT code, 3 runs (80 to 260 atoms): 32 to 219 s each on 16 vCPUs (AMD EPYC)."]}